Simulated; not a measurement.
{"formula": "FrSbTeO6", "space_group": "Imma", "property": "band gap", "method": {"name": "HSE06, without phonons or spin–orbit coupling, but for the values that name the coupling", "program": "dft", "known_error": "In our tests on 31 oxides and halides of Zn, Cd, Ga, In, Ge, Sn or Sb, HSE06's gap was nearly always narrower than the measured one, by 0.55 eV on average."}, "notes": ["HSE06's band edges were sought on its k-mesh, at points where the ground state's bands lie at or near their edges, and where its own levels pointed to a narrower gap. So a place that symmetry doesn't fix is usually taken from those bands, and is only rough.", "The change that spin–orbit coupling makes to the gap is from HSE06 made self-consistent with it.", "Coordinates of k are in the reciprocal axes of the conventional cell.", "The remaining notes are on the crystal's structure and ground state.", "Rough estimates, from structures that learned potentials relaxed, put some other structures of this formula higher, and DFT didn't calculate them.", "Nearly all the compounds of Fr from which the hull is built are copies of like elements' compounds, so a missing competing phase is likelier than usual."], "structure": {"cell": {"a": 7.234, "b": 7.275, "c": 10.278}, "sites": [["Fr", "4e", 0, 0.25, 0.6242], ["Sb", "4c", 0.25, 0.25, 0.25], ["Te", "4a", 0, 0, 0], ["O", "4e", 0, 0.25, 0.3214], ["O", "4e", 0, 0.25, 0.9321], ["O", "16j", 0.1913, 0.052, 0.1227]], "relaxed_in": "r²SCAN", "starting_structure": "a guess, made by putting other elements into another crystal's structure, with its cell estimated from like compounds, by learned potentials and a fit to DFT's volumes"}, "values": {"band_gap_eV": 2.48, "gap_type": "indirect", "valence_top_at": "near k = (0.62, 0.01, 0)", "conduction_bottom_at": "Γ", "least_direct_gap_eV": 2.87, "least_direct_gap_at": "Γ", "band_gap_with_spin_orbit_eV": 2.48, "least_direct_gap_with_spin_orbit_eV": 2.87}, "ground_state": {"method": "r²SCAN", "program": "dft", "energy_above_hull_meV_per_atom": 0, "band_gap_eV": 1.49, "band_gap_with_spin_orbit_eV": 1.49, "magnetic_order": "none"}, "run_times": {"this_property": ["HSE06 single point with band energies (18 atoms, 4×4×4 k-mesh, bands at 2 k-points): 35 s on 32 vCPUs (Intel Xeon).", "HSE06 single point with band energies (18 atoms, 16 k-points, bands at 1 k-point): 24 s on 16 vCPUs (Intel Xeon).", "HSE06+SOC single point with band energies (18 atoms, 16 k-points, bands at 1 k-point): 4.7 min on 32 vCPUs (Intel Xeon).", "Together these used 2.9 vCPU-hours."]}}